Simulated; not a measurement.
{"formula": "Ag3(PO4)2", "space_group": "P2_1/c", "property": "infrared spectrum", "method": {"name": "PBEsol+U (U = 5 eV on Ag), from the harmonic vibrations at Γ and the Born charges", "program": "dft", "known_error": "In our tests of r²SCAN on 200 measured infrared and Raman lines of 41 crystals, half of the frequencies were within 1.6% and nine in ten within 7%, soft ones worst, but no intensity was compared with a measurement; none of those tests was on a magnet or was in PBEsol+U."}, "notes": ["By symmetry, the optical modes are 18Ag + 18Bg, seen in Raman spectra alone; and 20Au + 19Bu, seen in infrared spectra alone.", "Only a few kinds of bond are examined in naming a mode's motion, so it may also stretch others.", "The lines are at their harmonic, transverse frequencies. Stability away from Γ wasn't calculated. Intensities are areas, averaged over directions and for a mole of the formula as it's written. A relative one has the largest as 100, and is null where symmetry forbids the line. Brackets give the direction of the field that is absorbed. Only the main shares of the kinetic energy are given.", "The remaining notes are on the crystal's structure and ground state.", "r²SCAN can choose the wrong magnetic order, or give one to a crystal that really has none."], "caution": "The crystal's structure or ground state is in some doubt; see the notes after the results.", "structure": {"cell": {"a": 5.083, "b": 9.978, "c": 8.27, "beta": 125.44}, "sites": [["Ag", "2a", 0, 0, 0], ["Ag", "4e", 0.2066, 0.1259, 0.6553], ["P", "4e", 0.3386, 0.6773, 0.3435], ["O", "4e", 0.0954, 0.5831, 0.1691], ["O", "4e", 0.2257, 0.6798, 0.8095], ["O", "4e", 0.3249, 0.1725, 0.1241], ["O", "4e", 0.3813, 0.6154, 0.5307]], "relaxed_in": "r²SCAN", "starting_structure": "a guess, made by putting other elements into another crystal's structure, and relaxing or resizing it with learned potentials"}, "values": {"infrared_active_lines": 39, "strongest_line_cm-1": null}, "ground_state": {"method": "r²SCAN", "program": "dft", "energy_above_hull_meV_per_atom": 21, "magnetic_order": "antiferromagnetic"}, "notes_on_the_results": {"notes": ["In r²SCAN the gap is under 0.3 eV, so the crystal was relaxed again in PBEsol+U, with a U of 5 eV on Ag. These results are for that crystal, and the structure that is given is the one from which it began. The new cell is 0.9% larger, and its gap on the k-mesh is 0.29 eV. In PBEsol+U the least direct gap is only 0.27 eV, under our limit of 0.3 eV, below which the response to a field may not be converged. So the spectrum's numbers are only as calculated, and none but the number of lines counts as a value.", "The Born charges, as means over directions and each element's atoms, are 2.55 for Ag, 3.06 for P and −1.72 for O. A line's dipole needn't follow from the mean Born charges, since their principal values run from 1.35 to 3.46 for Ag, from 0.23 to 4.81 for P and from −3.43 to −0.26 for O.", "The remaining notes are on the crystal's structure and ground state.", "Without a U, the gap in r²SCAN of a compound with moments on an open d shell can be several times too narrow."]}, "run_times": {"this_property": ["PBEsol+U single point, 4 runs (52 atoms, spin-polarised): from 16 s (16 k-points) to 63 s (64 k-points) on 16 vCPUs (Intel Xeon), summing to 2.6 min.", "PBEsol+U search for the lowest filling of the orbitals (52 atoms, 4 k-points, spin-polarised, light settings): 57 s on 4 vCPUs (Intel Xeon).", "PBEsol+U relaxation (52 atoms, 36 k-points, spin-polarised, 6 steps): 73 s on 16 vCPUs (Intel Xeon).", "PBEsol+U single point with band energies, 2 runs (52 atoms, 60 k-points, spin-polarised): 65 s (bands at 22 k-points) and 2.2 min (bands at 100 k-points) on 16 vCPUs (Intel Xeon).", "PBEsol+U DFPT Γ-point phonons, permittivity and Born charges with their ground state (52 atoms, 60 k-points, further k-points of its own for the field's response, spin-polarised): 83 min on 16 vCPUs (Intel Xeon).", "Together these used 24 vCPU-hours."]}}